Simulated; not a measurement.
{"material": "Fm-3m SrS(100) on P-4m2 AlInP₂(100) [zincblende (110)]", "family": "junctions of semiconductors and insulators", "design": {"substrate": "AlInP2", "film": "SrS", "fit": 1}, "method": "One abrupt interface between two stoichiometric slabs in vacuum, at 0 K, with the film strained to the substrate. Indices are on the axes of each space group's standard setting. Each crystal was relaxed beforehand in r²SCAN+rVV10 in VASP. The learned potential PET-MAD ranked its faces and endings, and with D3 chose the arrangement, and but for magnetic metals and some other magnets set the film's thinning and inner displacements and each slab's far face, which DFT holds as they are. r²SCAN+rVV10 in our DFT code (PAW, 480 eV, dipole correction) relaxed up to 6 Å on each side of the interface, and the same atoms of each slab alone, for up to three pairs of endings. The values are those of the pair with the highest work of separation less the cost of its two cuts, which is the potential's less what the bare slabs gain in DFT. Band edges are those of the unstrained bulk crystals in HSE06, plus any spin–orbit shift from r²SCAN in VASP, lined up by the atoms' potentials in each slab's middle, and followed to the interface along any field there.", "check_against_measurements": {"summary": "The valence offsets were compared with published measurements on 103 pairs, whatever face was measured, and the conduction offsets on 40, many of them derived from measured gaps. They were 0.91 and 0.93 eV off (root mean square). Half of the valence offsets were within 0.38 eV, but 19 missed by over 1 eV, and the worst by 3.9 eV. Sorted afterwards, those with a face that is said to be made neutral by a partly filled plane, or with a warning of a field, did no better than predicting no change, and those with a gap of over 6 eV were about 1.2 eV off. The work and the dipole are unchecked. About a fifth of the library was added after this comparison: most of its magnets, ordered alloys and semimetals, every crystal of over 24 atoms, and those with Pr, Nd or a noble gas.", "properties": {"valence offset": {"bar": "missed, with a mean error in a change of 0.92 eV, against a bar of 0.35 and 1.76 for predicting no change", "least_change_taken_as_resolved": "0.95 eV"}, "conduction offset": {"bar": "missed, with a mean error in a change of 0.70 eV, against a bar of 0.35 and 1.42 for predicting no change", "least_change_taken_as_resolved": "0.95 eV"}}}, "known_limit": "Our DFT code often warns that a k-mesh, which is shifted off Γ, lacks the crystal's symmetry. For 107 bulk crystals with that warning, the HSE06 gaps were within 0.1 eV of VASP's. Its effect on the slabs is untested.", "warnings": ["Under this face, AlInP₂'s ordered cell has planes with unlike shares of In and Al, where a random alloy's are alike. So its bare levels and the values belong to this ordering and ending, and needn't be the alloy's.", "AlInP₂ is a small ordered cell, which stands for a crystal whose mixed atoms are usually disordered. Its gap and band edges may differ from a random one's by a few tenths of an eV.", "Nothing tests how far the two crystals would react in time, or whether this interface could be grown. Other faces, endings or oxygen contents can give very different values."], "substrate": {"formula": "AlInP2", "space_group": "P-4m2", "lattice_lengths_A": [4.0, 4.0, 5.688], "face": "(100)", "cells_in_the_ending": 1, "outer_planes_before_relaxing": "AlP, InP at 2.0 Å", "on_the_relaxed_bare_face": "each element's outermost atom lies at a depth of 0.0 Å for P, 0.7 Å for Al and 2.1 Å for In", "hse06_gap_eV": 2.19, "r2scan_rvv10_gap_without_spin_orbit_coupling_eV": 1.84, "spin_orbit_coupling_included": true, "bare_ionisation_energy_eV": 5.94, "bare_electron_affinity_eV": 3.76}, "film": {"formula": "SrS", "space_group": "Fm-3m", "lattice_lengths_A": [6.025, 6.025, 6.025], "face": "(100)", "cells_in_the_ending": 1, "outer_planes_before_relaxing": "SrS, SrS at 3.0 Å", "on_the_relaxed_bare_face": "each element's outermost atom lies at a depth of 0.0 Å for S and 0.1 Å for Sr", "note": "The lattice lengths are the unstrained crystal's, and the bare levels the strained film's.", "hse06_gap_eV": 3.42, "r2scan_rvv10_gap_without_spin_orbit_coupling_eV": 2.86, "spin_orbit_coupling_included": true, "bare_ionisation_energy_eV": 5.25, "bare_electron_affinity_eV": 1.84}, "fit": "6 cells of SrS(100) on 5 of AlInP₂(100), with [01-3] along [02-1], in 113.7 Å² and 172 atoms; the film is strained by +5.0% and −0.5% in the plane and −0.6% along its normal", "values": {"valence_offset_eV": -1.03, "conduction_offset_eV": 0.2, "work_of_separation_J_per_m2": 0.46, "shortest_distance_across_A": 2.32, "interface_dipole_eV": -1.72, "alignment": "straddling (type I), with the lower conduction edge in AlInP₂ and the higher valence edge in AlInP₂"}, "standard_errors": {"work_of_separation_J_per_m2": 0.01, "interface_dipole_eV": 0.08, "shortest_distance_across_A": 0.18}, "definitions": {"valence_offset_eV": "The film's valence edge less the substrate's.", "conduction_offset_eV": "The film's conduction edge less the substrate's.", "work_of_separation_J_per_m2": "The energy to part the interface into two relaxed slabs, with the film still strained.", "shortest_distance_across_A": "The shortest distance between an atom of the substrate and one of the film.", "interface_dipole_eV": "How far joining raises the film's levels against the substrate's, from where a common vacuum level puts them.", "standard_errors": "Rough allowances for tied endings, a field in a slab, charge in r²SCAN's bands or a semimetal's gap on the k-mesh. They aren't statistical, and leave out the method's own error."}, "search": ["the learned potential PET-MAD, with D3's dispersion, relaxed 32 placings of 2 pairs of endings, and has a work of separation of 0.42 J/m² for this one", "AlInP₂ ends, before relaxing and in one cell of its face, in AlP, InP at 2.0 Å", "SrS ends, before relaxing and in one cell of its face, in SrS, SrS at 3.0 Å", "AlInP₂'s indices are on its ordered cell's axes, and its (100) is the (110) face of its parent zincblende"], "other_endings": ["in the same DFT with AlInP₂ ending in InP, AlP at 2.0 Å, which ranks 0.03 J/m² behind: valence offset −1.03 eV, conduction offset +0.20 eV, dipole −1.55 eV and work of separation 0.44 J/m², with a bare ionisation energy of 5.78 eV for AlInP₂ and S–In nearest across (its joined cell's furthest atom, of In, moved 0.76 Å)", "another pair of endings ties with the first, in this ranking or in the potential's alone, so its values could have come first"], "bonding": "shortest distance across 2.32 Å (S–Al, the film's atom first); contacts within 1.17 times their covalent radii and 0.7 Å of both atoms' shortest: S–Al 1.8 per nm² at 2.32–2.38 Å, Sr–P 5.3 per nm² at 2.94–3.52 Å, Sr–Al 1.8 per nm² at 3.68–3.69 Å", "structure": {"cell_A": [[-7.999, 5.688, 0.0], [-4.0, -11.376, 0.0], [0.0, 0.0, 50.4]], "symbols": "In P Al P In P Al P In P Al P In P Al P In P Al P In P Al P In P Al P In P Al P In P Al P In P Al P In P Al P In P Al P In P Al P In P Al P In P Al P In P Al P In P Al P In P Al P In P Al P In P Al P In P Al P In P Al P In P Al P In P Al P In P Al P Sr S Sr S Sr S Sr S Sr S Sr S Sr S Sr S Sr S Sr S Sr S Sr S Sr S Sr S Sr S Sr S Sr S Sr S Sr S Sr S Sr S Sr S Sr S Sr S Sr S Sr S Sr S Sr S Sr S Sr S Sr S Sr S Sr S Sr S Sr S Sr S", "substrate_atoms": 100, "positions_from_the_learned_potential_A": [[-8.01, -6.11, 7.77], [-6.0, -1.75, 7.19], [-6.0, -2.87, 9.28], [-8.0, -4.16, 9.33], [-8.0, -5.71, 11.37], [-6.0, -1.58, 11.32], [-6.0, -2.84, 13.34], [-8.0, -4.14, 13.34], [-8.0, -5.69, 15.34], [-6.0, -1.55, 15.34], [-6.0, -2.84, 17.34], [-8.0, -4.14, 17.34], [-8.0, -5.69, 19.34], [-6.0, -1.55, 19.34], [-6.0, -2.78, 21.42], [-7.99, -4.09, 21.3], [-8.03, -5.63, 23.3], [-6.03, -1.64, 23.6], [-6.1, -3.26, 25.56], [-8.21, -4.39, 25.49], [-8.01, -0.42, 7.77], [-6.0, 3.94, 7.19], [-6.0, 2.82, 9.28], [-8.0, 1.53, 9.33], [-8.0, -0.02, 11.37], [-6.0, 4.11, 11.32], [-6.0, 2.84, 13.34], [-8.0, 1.55, 13.34], [-8.0, -0.0, 15.34], [-6.0, 4.14, 15.34], [-6.0, 2.84, 17.34], [-8.0, 1.55, 17.34], [-8.0, -0.0, 19.34], [-6.0, 4.14, 19.34], [-6.01, 2.79, 21.27], [-8.0, 1.5, 21.39], [-7.91, 0.06, 23.52], [-5.99, 4.19, 23.17], [-5.89, 2.57, 24.8], [-7.85, 1.63, 25.57], [-4.01, -6.11, 7.77], [-2.0, -1.75, 7.19], [-2.0, -2.87, 9.28], [-4.0, -4.16, 9.33], [-4.0, -5.71, 11.37], [-2.0, -1.58, 11.32], [-2.0, -2.84, 13.34], [-4.0, -4.14, 13.34], [-4.0, -5.69, 15.34], [-2.0, -1.55, 15.34], [-2.0, -2.84, 17.34], [-4.0, -4.14, 17.34], [-4.0, -5.69, 19.34], [-2.0, -1.55, 19.34], [-1.99, -2.86, 21.35], [-4.01, -4.11, 21.32], [-3.97, -5.63, 23.35], [-2.01, -1.63, 23.4], [-2.07, -2.86, 25.47], [-3.97, -4.31, 25.43], [-4.01, -0.42, 7.77], [-6.0, -7.44, 7.19], [-6.0, -8.56, 9.28], [-4.0, 1.53, 9.33], [-4.0, -0.02, 11.37], [-6.0, -7.27, 11.32], [-6.0, -8.53, 13.34], [-4.0, 1.55, 13.34], [-4.0, -0.0, 15.34], [-6.0, -7.24, 15.34], [-6.0, -8.53, 17.34], [-4.0, 1.55, 17.34], [-4.0, -0.0, 19.34], [-6.0, -7.24, 19.34], [-6.02, -8.58, 21.26], [-4.01, 1.48, 21.38], [-4.01, -0.1, 23.42], [-6.01, -7.12, 23.13], [-6.02, -8.83, 24.65], [-3.92, 1.49, 25.45], [-8.01, 5.27, 7.77], [-10.0, -1.75, 7.19], [-10.0, -2.87, 9.28], [-4.0, -9.85, 9.33], [-8.0, 5.67, 11.37], [-10.0, -1.58, 11.32], [-10.0, -2.84, 13.34], [-4.0, -9.83, 13.34], [0.0, 0.0, 15.34], [-10.0, -1.55, 15.34], [-10.0, -2.84, 17.34], [-4.0, -9.83, 17.34], [0.0, 0.0, 19.34], [-10.0, -1.55, 19.34], [-10.0, -2.84, 21.29], [-4.0, -9.84, 21.37], [-0.06, -0.05, 23.39], [-9.95, -1.47, 23.24], [-10.07, -3.25, 24.7], [-4.08, -9.84, 25.43], [-4.76, 2.32, 43.16], [-7.76, -6.21, 43.21], [-5.76, -10.0, 40.24], [-4.76, 2.32, 40.23], [-4.76, 2.32, 37.24], [-5.76, -10.0, 37.24], [-5.76, -10.0, 34.25], [-4.76, 2.32, 34.25], [-4.74, 2.33, 31.28], [-5.79, -10.07, 31.21], [-5.71, -10.05, 28.12], [-4.79, 2.47, 28.45], [-6.76, -3.37, 43.16], [-5.76, -0.52, 43.21], [-3.76, -4.31, 40.24], [-6.76, -3.36, 40.23], [-6.76, -3.37, 37.24], [-3.76, -4.32, 37.24], [-3.76, -4.32, 34.25], [-6.76, -3.37, 34.25], [-6.72, -3.31, 31.21], [-3.8, -4.28, 31.28], [-3.66, -4.48, 28.33], [-6.41, -3.03, 27.93], [-8.76, 0.42, 43.16], [-7.76, 3.27, 43.21], [-5.76, -0.52, 40.24], [-8.76, 0.43, 40.23], [-8.76, 0.42, 37.24], [-5.76, -0.52, 37.24], [-5.76, -0.52, 34.25], [-8.76, 0.42, 34.25], [-8.74, 0.39, 31.3], [-5.71, -0.51, 31.17], [-6.01, -0.14, 27.94], [-8.88, 0.27, 28.49], [-2.76, -1.47, 43.16], [-5.76, -10.0, 43.21], [-7.75, 3.27, 40.24], [-2.76, -1.47, 40.23], [-2.76, -1.47, 37.24], [-7.76, 3.27, 37.24], [-7.76, 3.27, 34.25], [-2.76, -1.47, 34.25], [-2.77, -1.48, 31.29], [-7.84, 3.26, 31.29], [-7.66, 3.24, 28.32], [-2.4, -1.69, 27.46], [-10.76, -5.27, 43.16], [-9.76, -2.42, 43.21], [-7.75, -6.21, 40.24], [-10.76, -5.26, 40.23], [-10.76, -5.26, 37.24], [-7.76, -6.21, 37.24], [-7.76, -6.21, 34.25], [-10.76, -5.26, 34.25], [-10.75, -5.29, 31.28], [-7.71, -6.14, 31.24], [-7.8, -6.19, 28.2], [-10.7, -5.34, 28.45], [-4.76, -7.16, 43.16], [-3.76, -4.32, 43.21], [-9.75, -2.42, 40.24], [-4.76, -7.16, 40.23], [-4.76, -7.16, 37.24], [-9.76, -2.42, 37.24], [-9.76, -2.42, 34.25], [-4.76, -7.16, 34.25], [-4.8, -7.19, 31.23], [-9.74, -2.46, 31.26], [-9.91, -2.5, 28.3], [-4.83, -7.22, 28.32]], "relaxed_positions_A": [[-8.01, -6.11, 7.77], [-6.0, -1.75, 7.19], [-6.0, -2.87, 9.28], [-8.0, -4.16, 9.33], [-8.0, -5.71, 11.37], [-6.0, -1.58, 11.32], [-6.0, -2.84, 13.34], [-8.0, -4.14, 13.34], [-8.0, -5.69, 15.34], [-6.0, -1.55, 15.34], [-6.0, -2.84, 17.34], [-8.0, -4.14, 17.34], [-8.0, -5.69, 19.34], [-6.0, -1.55, 19.34], [-5.99, -2.79, 21.43], [-7.99, -4.09, 21.31], [-8.03, -5.64, 23.29], [-6.03, -1.65, 23.6], [-6.09, -3.26, 25.57], [-8.19, -4.41, 25.5], [-8.01, -0.42, 7.77], [-6.0, 3.94, 7.19], [-6.0, 2.82, 9.28], [-8.0, 1.53, 9.33], [-8.0, -0.02, 11.37], [-6.0, 4.11, 11.32], [-6.0, 2.84, 13.34], [-8.0, 1.55, 13.34], [-8.0, 0.0, 15.34], [-6.0, 4.14, 15.34], [-6.0, 2.84, 17.34], [-8.0, 1.55, 17.34], [-8.0, 0.0, 19.34], [-6.0, 4.14, 19.34], [-6.01, 2.79, 21.27], [-8.0, 1.49, 21.39], [-7.91, 0.06, 23.52], [-5.99, 4.18, 23.19], [-5.89, 2.56, 24.84], [-7.87, 1.61, 25.57], [-4.01, -6.11, 7.77], [-2.0, -1.75, 7.19], [-2.0, -2.87, 9.28], [-4.0, -4.16, 9.33], [-4.0, -5.71, 11.37], [-2.0, -1.58, 11.32], [-2.0, -2.84, 13.34], [-4.0, -4.14, 13.34], [-4.0, -5.69, 15.34], [-2.0, -1.55, 15.34], [-2.0, -2.84, 17.34], [-4.0, -4.14, 17.34], [-4.0, -5.69, 19.34], [-2.0, -1.55, 19.34], [-1.99, -2.86, 21.35], [-4.01, -4.12, 21.33], [-3.96, -5.64, 23.36], [-2.0, -1.63, 23.4], [-2.06, -2.85, 25.48], [-3.96, -4.28, 25.42], [-4.01, -0.42, 7.77], [-6.0, -7.44, 7.19], [-6.0, -8.56, 9.28], [-4.0, 1.53, 9.33], [-4.0, -0.02, 11.37], [-6.0, -7.27, 11.32], [-6.0, -8.53, 13.34], [-4.0, 1.55, 13.34], [-4.0, 0.0, 15.34], [-6.0, -7.24, 15.34], [-6.0, -8.53, 17.34], [-4.0, 1.55, 17.34], [-4.0, 0.0, 19.34], [-6.0, -7.24, 19.34], [-6.02, -8.57, 21.27], [-4.01, 1.48, 21.38], [-4.0, -0.09, 23.43], [-6.0, -7.13, 23.16], [-6.01, -8.83, 24.69], [-3.92, 1.48, 25.46], [-8.01, 5.27, 7.77], [-10.0, -1.75, 7.19], [-10.0, -2.87, 9.28], [-4.0, -9.85, 9.33], [-8.0, 5.67, 11.37], [-10.0, -1.58, 11.32], [-10.0, -2.84, 13.34], [-4.0, -9.83, 13.34], [0.0, 0.0, 15.34], [-10.0, -1.55, 15.34], [-10.0, -2.84, 17.34], [-4.0, -9.83, 17.34], [0.0, 0.0, 19.34], [-10.0, -1.55, 19.34], [-10.0, -2.84, 21.3], [-4.0, -9.85, 21.37], [-0.06, -0.05, 23.39], [-9.95, -1.49, 23.26], [-10.06, -3.28, 24.72], [-4.08, -9.87, 25.43], [-4.76, 2.32, 43.17], [-7.76, -6.21, 43.22], [-5.75, -10.0, 40.25], [-4.76, 2.32, 40.24], [-4.76, 2.32, 37.25], [-5.76, -10.0, 37.25], [-5.76, -10.0, 34.25], [-4.76, 2.32, 34.25], [-4.73, 2.34, 31.29], [-5.79, -10.06, 31.21], [-5.71, -10.06, 28.15], [-4.8, 2.47, 28.44], [-6.76, -3.37, 43.17], [-5.76, -0.52, 43.22], [-3.75, -4.31, 40.25], [-6.76, -3.36, 40.24], [-6.76, -3.37, 37.25], [-3.76, -4.31, 37.25], [-3.76, -4.31, 34.25], [-6.76, -3.37, 34.25], [-6.73, -3.31, 31.23], [-3.8, -4.28, 31.28], [-3.67, -4.47, 28.34], [-6.42, -3.04, 27.91], [-8.76, 0.42, 43.17], [-7.76, 3.27, 43.22], [-5.75, -0.52, 40.25], [-8.76, 0.43, 40.24], [-8.76, 0.43, 37.25], [-5.76, -0.52, 37.25], [-5.76, -0.52, 34.25], [-8.76, 0.43, 34.25], [-8.75, 0.4, 31.32], [-5.71, -0.51, 31.16], [-6.01, -0.14, 27.99], [-8.88, 0.28, 28.5], [-2.76, -1.47, 43.17], [-5.76, -10.0, 43.22], [-7.75, 3.27, 40.25], [-2.76, -1.47, 40.24], [-2.76, -1.47, 37.25], [-7.76, 3.27, 37.25], [-7.76, 3.27, 34.25], [-2.76, -1.47, 34.25], [-2.77, -1.48, 31.31], [-7.83, 3.26, 31.3], [-7.66, 3.25, 28.34], [-2.4, -1.69, 27.47], [-10.76, -5.26, 43.17], [-9.76, -2.42, 43.22], [-7.75, -6.21, 40.25], [-10.76, -5.26, 40.24], [-10.76, -5.26, 37.25], [-7.76, -6.21, 37.25], [-7.76, -6.21, 34.25], [-10.76, -5.26, 34.25], [-10.75, -5.28, 31.3], [-7.71, -6.14, 31.24], [-7.8, -6.18, 28.22], [-10.71, -5.32, 28.46], [-4.76, -7.16, 43.17], [-3.76, -4.32, 43.22], [-9.75, -2.42, 40.25], [-4.76, -7.16, 40.24], [-4.76, -7.16, 37.25], [-9.76, -2.42, 37.25], [-9.76, -2.42, 34.25], [-4.76, -7.16, 34.25], [-4.8, -7.19, 31.25], [-9.74, -2.45, 31.27], [-9.92, -2.47, 28.31], [-4.85, -7.22, 28.3]], "largest_force_eV_per_A": 0.041}, "run_times": ["structure search with the learned potential PET-MAD and D3 (172 atoms): 323 s on 16 vCPUs (AMD EPYC).", "r²SCAN+rVV10 potentials and edges of a bulk crystal in our DFT code, 2 runs (2 to 4 atoms): 4 to 5 s each on 16 vCPUs (AMD EPYC).", "HSE06 band edges of a bulk crystal in our DFT code, 2 runs (2 to 4 atoms): 4 to 7 s each on 16 vCPUs (AMD EPYC).", "r²SCAN+rVV10 relaxation of a slab in our DFT code, 5 runs (72 to 172 atoms): 43 to 534 s each on 16 vCPUs (AMD EPYC, Intel Xeon).", "r²SCAN+rVV10 single point of a slab in our DFT code, 5 runs (72 to 172 atoms): 36 to 160 s each on 16 vCPUs (Intel Xeon)."]}